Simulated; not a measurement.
{"property": "segregation of a dopant, solute or vacancy to a planar fault", "host": "Ta", "host_structure": "bcc", "fault": "top of the slip by 1/2[1 -1 1] on (1 1 0)", "guest": "Hf on a site of Ta", "series": ["Guests on sites of Ta at the top of the slip by 1/2[1 -1 1] on (1 1 0) in bcc Ta"], "definition": "A segregation energy is that of the cell with the guest at a site, less that with it at the reference, 10.6 Å from the fault's middle. A negative one means that the fault binds the guest. The crystal has slipped by 0.50 of the vector, where its energy is highest, so a negative one lowers the barrier to slip.", "method": "r²SCAN, with plane waves and PAW, in a fixed periodic cell of 108 sites, in which the faults lie 21 Å apart and the guest 9.3 Å from its images. The learned potential PET-MAD, which knows no charge, relaxed 15 starts, with the guest or its neighbours pushed off each site. r²SCAN relaxed every atom, from each ideal site, keeping each start's symmetry, with each atomic plane's centre held sideways. The plane waves faded out smoothly about a cutoff of 330 eV, with Gaussian smearing of 0.2 eV, and energies are taken to zero width. It was relaxed on 4×3×1 k-points, and its energy is on 7×6×2 (generalised). The DFT code's search for lower electronic states ran on each final structure, on the coarser mesh, and included magnetic ones. PBEsol and RPBE repeated the main sites as single points on r²SCAN's structures, at 300 and 300 eV. The structures were scaled by 0.993 for PBEsol and 1.010 for RPBE, which brings the pure host to that functional's own volume. There is no spin–orbit coupling, and no vibration or temperature. Neighbours are listed out to 3.49 Å, or to 1.22 times the nearest one's distance if that is more.", "known_errors": "These segregation energies haven't been checked against measurements. Wider or longer cells, or denser k-meshes, moved the energies of ten substitutional solutes in nonmagnetic elemental metals by 0.005 eV (5%) on average, and at most by 0.02. Larger cells weren't tried in compounds. A search with three times the starts and no symmetry changed one of 13 cases drawn at random, none of them an interstitial, by over 0.01 eV. That was Ni in TiN, by 0.06, which can leave its site in several directions. A metal's expansion is an estimate, corrected by the finer mesh's stress and a guessed stiffness, and can differ by 0.05 Å from its relaxed structure's.", "segregation_energy_on_the_site_nearest_the_fault's_middle_eV": {"r2SCAN": -0.21, "PBEsol": -0.217, "RPBE": -0.196}, "agreement": "The methods agree on the sign. They span 0.021, or 10% of their mean size.", "sites": [{"height_ang": -1.24, "segregation_energy_eV": {"r2SCAN": -0.21, "PBEsol": -0.217, "RPBE": -0.196}, "r2SCAN": {"without_the_guest": {"neighbours_ang": "6 Ta at 2.863, 2 Ta at 2.870, 2 Ta at 3.305, 2 Ta at 3.312", "bader_charge_e": -0.02}, "neighbours_ang": "4 Ta at 2.903, 2 Ta at 2.915, 2 Ta at 2.969, 1 Ta at 3.283, 1 Ta at 3.288, 2 Ta at 3.317", "move_off_the_site_ang": 0.02, "bader_charge_e": 0.87, "segregation_on_the_coarser_mesh_eV": -0.201}}, {"height_ang": -3.59, "segregation_energy_eV": {"r2SCAN": -0.04, "PBEsol": -0.033, "RPBE": -0.033}, "r2SCAN": {"without_the_guest": {"neighbours_ang": "2 Ta at 2.848, 4 Ta at 2.862, 2 Ta at 2.870, 2 Ta at 3.292, 2 Ta at 3.305, 2 Ta at 3.312", "bader_charge_e": 0.02}, "neighbours_ang": "2 Ta at 2.909, 4 Ta at 2.915, 2 Ta at 2.930, 2 Ta at 3.285, 2 Ta at 3.290, 2 Ta at 3.300", "move_off_the_site_ang": 0.0, "bader_charge_e": 0.95, "segregation_on_the_coarser_mesh_eV": -0.041}}, {"height_ang": -5.91, "segregation_energy_eV": {"r2SCAN": 0.026}, "r2SCAN": {"without_the_guest": {"neighbours_ang": "2 Ta at 2.848, 4 Ta at 2.862, 2 Ta at 2.867, 2 Ta at 3.292, 4 Ta at 3.307", "bader_charge_e": 0.01}, "neighbours_ang": "2 Ta at 2.907, 4 Ta at 2.914, 2 Ta at 2.921, 2 Ta at 3.287, 4 Ta at 3.295", "move_off_the_site_ang": 0.01, "bader_charge_e": 0.93, "segregation_on_the_coarser_mesh_eV": 0.033}}, {"height_ang": -8.25, "segregation_energy_eV": {"r2SCAN": -0.004}, "r2SCAN": {"without_the_guest": {"neighbours_ang": "6 Ta at 2.862, 2 Ta at 2.867, 6 Ta at 3.306", "bader_charge_e": 0.0}, "neighbours_ang": "5 Ta at 2.919, 3 Ta at 2.923, 4 Ta at 3.295, 2 Ta at 3.301", "move_off_the_site_ang": 0.0, "bader_charge_e": 0.93, "segregation_on_the_coarser_mesh_eV": 0.004}}, {"height_ang": -10.59, "role": "the reference", "stands_at_eV": 0.0, "r2SCAN": {"without_the_guest": {"neighbours_ang": "8 Ta at 2.862, 6 Ta at 3.305", "bader_charge_e": 0.0}, "neighbours_ang": "8 Ta at 2.920, 4 Ta at 3.294, 2 Ta at 3.297", "move_off_the_site_ang": 0.0, "bader_charge_e": 0.94}}], "change_in_the_fault's_energy_for_each_percent_of_those_sites_mJ_per_m2": {"about": "It's an estimate for dilute guests spread at random, with no segregation. One part sums the energies on the 6 atomic planes of Ta nearest the fault, and is uncertain by about 0.6, from the reference alone. The other is from the fault's own stress, as each per cent changes the lattice by +0.063%, taken as alike along all axes.", "r2SCAN": -8.5, "its_parts": {"from_the_sites": -9.3, "from_the_lattice": 0.7}}, "relaxation_volume_at_the_reference_from_the_cell's_pressure_r2SCAN_ang3": 3.4, "clean_fault_r2SCAN": {"energy_mJ_per_m2": 765, "expansion_along_the_normal_ang": 0.14, "volume_for_each_site_ang3": 18.17}, "perfect_crystal_r2SCAN": {"space_group": "Im-3m (229)", "unstrained_cell_to_which_the_indices_refer": {"a_ang": 3.305, "b_ang": 3.305, "c_ang": 3.305, "alpha": 90.0, "beta": 90.0, "gamma": 90.0}, "bulk_modulus_at_fixed_shape_and_sites_GPa": 200}, "structures_r2SCAN": {"about": "The atoms are those nearest the guest, in Å from it, with z along the fault's normal.", "cell_ang": [[7.633, -5.397, 0.0], [1.908, 10.794, 0.0], [-1.431, 0.0, 21.175]], "at_a_height_of_-1.24_ang": ["Hf 0.000 0.000 0.000", "Ta 1.456 0.022 2.509", "Ta -1.457 -0.014 2.510", "Ta 2.904 -0.016 -0.001", "Ta -2.905 0.022 0.000", "Ta -0.963 -1.353 -2.394", "Ta 0.965 1.360 -2.392", "Ta 0.961 -2.807 -0.021", "Ta -0.957 2.811 -0.019", "Ta -1.904 -2.674 -0.024", "Ta 1.905 2.680 -0.023", "Ta 1.908 -1.351 -2.353", "Ta -1.907 1.356 -2.352", "Ta -0.481 -2.687 2.470", "Ta 0.482 2.694 2.472", "Ta 2.380 -2.666 2.471", "Ta -2.379 2.672 2.472", "Ta -3.814 2.703 -0.015", "Ta 0.000 0.003 -4.689", "Ta -3.818 -1.340 -2.376", "Ta 0.000 -4.049 -2.373", "Ta 3.819 1.346 -2.375", "Ta 0.001 4.055 -2.372", "Ta -3.342 -2.708 2.467", "Ta 3.346 2.713 2.467", "Ta -4.313 0.009 2.480", "Ta 0.477 -1.344 4.827", "Ta -0.478 1.349 4.828"], "at_the_reference": ["Hf 0.000 0.000 0.000", "Ta 2.918 0.002 0.000", "Ta -2.918 -0.002 0.000", "Ta -0.971 2.753 0.000", "Ta 0.971 -2.753 0.000", "Ta 0.973 1.373 -2.387", "Ta -0.973 -1.373 2.387", "Ta 0.972 1.374 2.389", "Ta -0.972 -1.374 -2.389", "Ta 1.900 2.688 0.000", "Ta -1.900 -2.688 0.000", "Ta -1.901 1.346 -2.332", "Ta 1.901 -1.346 2.332", "Ta -1.902 1.346 2.332", "Ta 1.902 -1.346 -2.332", "Ta 3.816 -2.699 0.000", "Ta -0.001 4.054 -2.345", "Ta 3.822 1.349 2.346", "Ta 3.822 1.350 -2.345", "Ta -3.822 -1.350 2.345", "Ta -3.822 -1.349 -2.346", "Ta 0.001 -4.054 2.345", "Ta 0.000 4.054 2.345", "Ta 0.000 -4.054 -2.345", "Ta 0.000 0.000 -4.692", "Ta 0.000 0.000 4.692"]}, "run_times": ["r²SCAN relaxation of the perfect crystal, in the DFT code (1 atoms): 18 s on 8 vCPUs (AMD EPYC).", "r²SCAN single points of the perfect crystal, in the DFT code (9 atoms): 131 s on 8 vCPUs (AMD EPYC).", "r²SCAN relaxations and single points along a slip, in the DFT code (9 atoms): 742 s on 16 vCPUs (AMD EPYC).", "a search of a guest's sites and forms on the learned potential PET-MAD (108 atoms): 48 s on 16 vCPUs (AMD EPYC).", "r²SCAN runs of the wide cell without a guest, in the DFT code, 2 runs (108 atoms): 502 to 974 s each on 16 vCPUs (AMD EPYC, Intel Xeon).", "r²SCAN relaxation and single point of a guest at one site, in the DFT code, 4 runs (108 atoms): 1,680 to 1,944 s each on 32 vCPUs (AMD EPYC 9755, Intel Xeon).", "r²SCAN relaxation and single point of a guest at one site, in the DFT code (108 atoms): 2,088 s on 16 vCPUs (AMD EPYC).", "PBEsol search for the perfect crystal's volume, in the DFT code (1 atoms): 7 s on 8 vCPUs (AMD EPYC).", "PBEsol single points on r²SCAN's structures, in the DFT code (108 atoms): 1,975 s on 16 vCPUs (Intel Xeon).", "PBEsol single points on r²SCAN's structures, in the DFT code, 2 runs (108 atoms): 31 to 35 s each on one H100.", "RPBE search for the perfect crystal's volume, in the DFT code (1 atoms): 6 s on 8 vCPUs (AMD EPYC).", "RPBE single points on r²SCAN's structures, in the DFT code (108 atoms): 1,587 s on 16 vCPUs (AMD EPYC 9755).", "RPBE single points on r²SCAN's structures, in the DFT code, 2 runs (108 atoms): 32 s each on one H100."]}